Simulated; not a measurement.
{"material": "Pnma LaGaO₃(100) on F-43m AlAs(110)", "family": "junctions of semiconductors and insulators", "design": {"substrate": "AlAs", "film": "LaGaO3", "fit": 1}, "method": "One abrupt interface between two stoichiometric slabs in vacuum, at 0 K, with the film strained to the substrate. Indices are on the axes of each space group's standard setting. Each crystal was relaxed beforehand in r²SCAN+rVV10 in VASP. The learned potential PET-MAD ranked its faces and endings, and with D3 chose the arrangement, and but for magnetic metals and some other magnets set the film's thinning and inner displacements and each slab's far face, which DFT holds as they are. r²SCAN+rVV10 in our DFT code (PAW, 480 eV, dipole correction) relaxed up to 6 Å on each side of the interface, and the same atoms of each slab alone, for up to three pairs of endings. The values are those of the pair with the highest work of separation less the cost of its two cuts, which is the potential's less what the bare slabs gain in DFT. Band edges are those of the unstrained bulk crystals in HSE06, plus any spin–orbit shift from r²SCAN in VASP, lined up by the atoms' potentials in each slab's middle, and followed to the interface along any field there.", "check_against_measurements": {"summary": "The valence offsets were compared with published measurements on 103 pairs, whatever face was measured, and the conduction offsets on 40, many of them derived from measured gaps. They were 0.91 and 0.93 eV off (root mean square). Half of the valence offsets were within 0.38 eV, but 19 missed by over 1 eV, and the worst by 3.9 eV. Sorted afterwards, those with a face that is said to be made neutral by a partly filled plane, or with a warning of a field, did no better than predicting no change, and those with a gap of over 6 eV were about 1.2 eV off. The work and the dipole are unchecked. About a fifth of the library was added after this comparison: most of its magnets, ordered alloys and semimetals, every crystal of over 24 atoms, and those with Pr, Nd or a noble gas.", "properties": {"valence offset": {"bar": "missed, with a mean error in a change of 0.92 eV, against a bar of 0.35 and 1.76 for predicting no change", "least_change_taken_as_resolved": "0.95 eV"}, "conduction offset": {"bar": "missed, with a mean error in a change of 0.70 eV, against a bar of 0.35 and 1.42 for predicting no change", "least_change_taken_as_resolved": "0.95 eV"}}}, "known_limit": "Our DFT code often warns that a k-mesh, which is shifted off Γ, lacks the crystal's symmetry. For 107 bulk crystals with that warning, the HSE06 gaps were within 0.1 eV of VASP's. Its effect on the slabs is untested.", "warnings": ["Nothing tests how far the two crystals would react in time, or whether this interface could be grown. Other faces, endings or oxygen contents can give very different values."], "caution": "Some of these results are doubtful; see the notes after them.", "substrate": {"formula": "AlAs", "space_group": "F-43m", "lattice_lengths_A": [5.667, 5.667, 5.667], "face": "(110)", "cells_in_the_ending": 1, "outer_planes_before_relaxing": "AlAs, AlAs at 2.0 Å", "on_the_relaxed_bare_face": "each element's outermost atom lies at a depth of 0.0 Å for As and 0.7 Å for Al", "hse06_gap_eV": 1.98, "r2scan_rvv10_gap_without_spin_orbit_coupling_eV": 1.76, "spin_orbit_coupling_included": true, "bare_ionisation_energy_eV": 5.76, "bare_electron_affinity_eV": 3.78}, "film": {"formula": "LaGaO3", "space_group": "Pnma", "lattice_lengths_A": [5.491, 7.771, 5.51], "face": "(100)", "cells_in_the_ending": 1, "outer_planes_before_relaxing": "O₂, La₂Ga₂O₂ at 1.2 Å, O₄ at 2.6 Å (the cut goes through a plane of O₄, and leaves it partly filled, with O₂)", "on_the_relaxed_bare_face": "each element's outermost atom lies at a depth of 0.0 Å for O, 0.8 Å for La and 1.0 Å for Ga", "note": "The lattice lengths are the unstrained crystal's, and the bare levels the strained film's.", "hse06_gap_eV": 5.5, "r2scan_rvv10_gap_without_spin_orbit_coupling_eV": 4.46, "spin_orbit_coupling_included": true, "bare_ionisation_energy_eV": 7.43, "bare_electron_affinity_eV": 1.92}, "fit": "1 cell of LaGaO₃(100) on 2 of AlAs(110), with [001] along [001], in 45.4 Å² and 106 atoms; the film is strained by +3.1% and +2.9% in the plane and −2.1% along its normal", "values": {"valence_offset_eV": -3.86, "conduction_offset_eV": -0.33, "work_of_separation_J_per_m2": 1.96, "shortest_distance_across_A": 1.82, "interface_dipole_eV": -2.19, "alignment": "staggered (type II), with the lower conduction edge in LaGaO₃ and the higher valence edge in AlAs"}, "standard_errors": {}, "definitions": {"valence_offset_eV": "The film's valence edge less the substrate's.", "conduction_offset_eV": "The film's conduction edge less the substrate's.", "work_of_separation_J_per_m2": "The energy to part the interface into two relaxed slabs, with the film still strained.", "shortest_distance_across_A": "The shortest distance between an atom of the substrate and one of the film.", "interface_dipole_eV": "How far joining raises the film's levels against the substrate's, from where a common vacuum level puts them."}, "search": ["the learned potential PET-MAD, with D3's dispersion, relaxed 32 placings of 2 pairs of endings, and has a work of separation of 2.04 J/m² for this one", "AlAs ends, before relaxing and in one cell of its face, in AlAs, AlAs at 2.0 Å", "LaGaO₃ ends, before relaxing and in one cell of its face, in O₂, La₂Ga₂O₂ at 1.2 Å, O₄ at 2.6 Å (the cut goes through a plane of O₄, and leaves it partly filled, with O₂)"], "other_endings": ["in the same DFT with LaGaO₃ ending in O₂, La₂Ga₂O₂ at 1.5 Å, O₄ at 2.9 Å (the cut goes through a plane of O₄, and leaves it partly filled, with O₂), which ranks 0.13 J/m² behind: valence offset −3.63 eV, conduction offset −0.11 eV, dipole −2.04 eV and work of separation 1.87 J/m², with a bare ionisation energy of 7.35 eV for LaGaO₃ and O–Al nearest across (its joined cell's furthest atom, of O, moved 2.78 Å; less sure, for a rearranged joined cell and a rearranged bare slab)"], "bonding": "shortest distance across 1.82 Å (O–Al, the film's atom first); contacts within 1.17 times their covalent radii and 0.7 Å of both atoms' shortest: O–Al 4.4 per nm² at 1.82 Å, La–As 4.4 per nm² at 3.14 Å", "structure": {"cell_A": [[0.0, 5.667, 0.0], [-8.015, 0.0, 0.0], [0.0, 0.0, 50.4]], "symbols": "Al As Al As Al As Al As Al As Al As Al As Al As Al As Al As Al As Al As Al As Al As Al As Al As Al As Al As O O La O Ga Ga O La O O O O La O Ga Ga O La O O O O La O Ga Ga O La O O O O La O Ga Ga O La O O O O La O Ga Ga O La O O O O La O Ga Ga O La O O O O La O Ga Ga O La O O", "substrate_atoms": 36, "positions_from_the_learned_potential_A": [[-4.01, 5.24, 7.88], [-2.01, 4.08, 7.2], [-2.0, 2.85, 9.32], [-4.01, 1.43, 9.43], [-4.01, 5.65, 11.44], [-2.0, 4.22, 11.4], [-2.0, 2.83, 13.42], [-4.01, 1.42, 13.42], [-4.01, 0.0, 15.42], [-2.0, 4.25, 15.42], [-2.0, 2.83, 17.43], [-4.01, 1.42, 17.43], [-4.0, 5.66, 19.43], [-2.0, 4.24, 19.43], [-2.01, 2.87, 21.48], [-4.01, 1.43, 21.41], [-4.05, 5.62, 23.36], [-2.0, 4.2, 23.51], [-0.0, 5.24, 7.88], [-6.01, 4.08, 7.2], [-6.01, 2.85, 9.32], [-0.0, 1.43, 9.43], [-8.01, 5.65, 11.44], [-6.01, 4.22, 11.4], [-6.01, 2.83, 13.42], [0.0, 1.42, 13.42], [0.0, 0.0, 15.42], [-6.01, 4.25, 15.42], [-6.01, 2.83, 17.43], [-8.01, 1.42, 17.43], [-0.01, 5.66, 19.43], [-6.01, 4.26, 19.41], [-6.01, 2.84, 21.42], [-0.01, 1.43, 21.4], [-7.97, 5.62, 23.36], [-6.01, 4.12, 23.44], [-3.9, 3.68, 43.2], [-0.11, 3.68, 43.2], [-6.01, 2.79, 42.37], [-2.0, 0.16, 42.25], [-0.1, 5.25, 42.15], [-3.9, 5.25, 42.15], [-6.02, 5.11, 42.07], [-2.0, 2.64, 42.19], [-4.26, 1.31, 41.22], [-7.76, 1.31, 41.21], [-3.69, 4.17, 40.6], [-0.31, 4.16, 40.6], [-6.01, 5.47, 39.69], [-2.01, 2.15, 39.57], [-0.02, 2.54, 39.57], [-3.99, 2.54, 39.57], [-6.01, 2.91, 39.59], [-2.0, 5.38, 39.39], [-4.3, 0.99, 38.36], [-7.72, 0.99, 38.37], [-3.71, 3.8, 38.03], [-0.3, 3.79, 38.04], [-6.0, 2.52, 36.94], [-1.99, 0.1, 36.89], [-8.01, 5.38, 36.85], [-4.01, 5.38, 36.85], [-6.02, 4.98, 36.8], [-2.01, 2.57, 36.75], [-4.3, 1.28, 35.66], [-7.71, 1.29, 35.65], [-3.7, 4.13, 35.35], [-0.29, 4.11, 35.35], [-6.02, 5.4, 34.25], [-2.02, 2.15, 34.2], [-8.01, 2.54, 34.16], [-4.01, 2.54, 34.16], [-6.0, 2.93, 34.11], [-2.0, 5.35, 34.06], [-4.31, 0.96, 32.97], [-7.72, 0.97, 32.97], [-3.71, 3.8, 32.65], [-0.3, 3.79, 32.66], [-6.0, 2.52, 31.56], [-1.99, 0.1, 31.51], [-8.01, 5.38, 31.47], [-4.01, 5.38, 31.47], [-6.02, 4.98, 31.42], [-2.01, 2.57, 31.37], [-4.21, 1.31, 30.3], [-7.8, 1.32, 30.3], [-3.77, 4.15, 29.89], [-0.23, 4.15, 29.88], [-6.02, 5.41, 28.93], [-2.01, 2.28, 28.78], [-8.0, 2.55, 28.73], [-4.02, 2.55, 28.73], [-6.01, 2.85, 28.73], [-2.01, 5.5, 28.85], [-4.23, 0.89, 27.68], [-7.8, 0.9, 27.68], [-3.84, 3.48, 26.93], [-0.17, 3.48, 26.93], [-6.01, 2.42, 26.12], [-2.01, 5.54, 26.49], [-7.96, 5.27, 26.28], [-4.06, 5.27, 26.28], [-6.01, 4.93, 26.48], [-2.0, 2.18, 25.96], [-4.1, 0.89, 24.9], [-7.92, 0.89, 24.9]], "relaxed_positions_A": [[-4.01, 5.24, 7.88], [-2.01, 4.08, 7.2], [-2.0, 2.85, 9.32], [-4.01, 1.43, 9.43], [-4.01, 5.65, 11.44], [-2.0, 4.22, 11.4], [-2.0, 2.83, 13.42], [-4.01, 1.42, 13.42], [-4.01, 0.0, 15.42], [-2.0, 4.25, 15.42], [-2.0, 2.83, 17.43], [-4.01, 1.42, 17.43], [-4.0, 5.67, 19.43], [-2.0, 4.25, 19.44], [-2.0, 2.88, 21.48], [-4.0, 1.44, 21.43], [-4.06, 5.64, 23.37], [-2.0, 4.23, 23.53], [-0.0, 5.24, 7.88], [-6.01, 4.08, 7.2], [-6.01, 2.85, 9.32], [-0.0, 1.43, 9.43], [-8.01, 5.65, 11.44], [-6.01, 4.22, 11.4], [-6.01, 2.83, 13.42], [0.0, 1.42, 13.42], [0.0, 0.0, 15.42], [-6.01, 4.25, 15.42], [-6.01, 2.83, 17.43], [-8.01, 1.42, 17.43], [-0.01, 5.67, 19.43], [-6.01, 4.26, 19.42], [-6.01, 2.85, 21.42], [-0.0, 1.44, 21.43], [-7.96, 5.64, 23.37], [-6.01, 4.12, 23.48], [-3.9, 3.65, 43.2], [-0.11, 3.64, 43.21], [-6.01, 2.76, 42.37], [-2.0, 0.13, 42.25], [-0.1, 5.21, 42.16], [-3.9, 5.21, 42.15], [-6.02, 5.08, 42.07], [-2.0, 2.6, 42.19], [-4.26, 1.27, 41.22], [-7.76, 1.27, 41.22], [-3.69, 4.13, 40.6], [-0.31, 4.13, 40.6], [-6.01, 5.43, 39.69], [-2.01, 2.11, 39.58], [-0.01, 2.51, 39.57], [-3.99, 2.51, 39.58], [-6.01, 2.87, 39.59], [-2.0, 5.35, 39.39], [-4.3, 0.95, 38.37], [-7.72, 0.95, 38.38], [-3.71, 3.77, 38.04], [-0.3, 3.75, 38.04], [-6.0, 2.48, 36.95], [-1.99, 0.06, 36.9], [-8.01, 5.34, 36.85], [-4.01, 5.34, 36.85], [-6.02, 4.95, 36.8], [-2.01, 2.53, 36.76], [-4.3, 1.24, 35.66], [-7.71, 1.26, 35.66], [-3.7, 4.09, 35.35], [-0.29, 4.08, 35.35], [-6.02, 5.37, 34.26], [-2.02, 2.11, 34.2], [-8.01, 2.51, 34.16], [-4.01, 2.51, 34.16], [-6.0, 2.89, 34.12], [-2.0, 5.31, 34.07], [-4.31, 0.92, 32.97], [-7.72, 0.93, 32.97], [-3.71, 3.77, 32.66], [-0.3, 3.75, 32.66], [-6.0, 2.48, 31.57], [-1.99, 0.06, 31.52], [-8.01, 5.34, 31.47], [-4.01, 5.34, 31.47], [-6.02, 4.95, 31.43], [-2.01, 2.53, 31.38], [-4.23, 1.29, 30.33], [-7.78, 1.29, 30.33], [-3.76, 4.11, 29.91], [-0.25, 4.11, 29.9], [-6.01, 5.35, 28.93], [-2.01, 2.21, 28.83], [-8.0, 2.51, 28.75], [-4.02, 2.51, 28.75], [-6.01, 2.84, 28.77], [-2.0, 5.42, 28.81], [-4.24, 0.86, 27.71], [-7.79, 0.86, 27.71], [-3.81, 3.49, 26.98], [-0.19, 3.49, 26.98], [-6.01, 2.39, 26.11], [-2.0, 5.55, 26.48], [-7.96, 5.26, 26.28], [-4.06, 5.26, 26.28], [-6.01, 4.9, 26.5], [-2.0, 2.2, 25.92], [-4.12, 0.91, 24.93], [-7.9, 0.91, 24.93]], "largest_force_eV_per_A": 0.016}, "notes_on_the_results": {"warnings": ["LaGaO₃'s bare levels, and so the dipole, are those of its partly filled plane, and may be far from a real surface's. So may the line-up, where the crystals hardly bond."]}, "run_times": ["structure search with the learned potential PET-MAD and D3 (106 atoms): 277 s on 16 vCPUs (AMD EPYC).", "r²SCAN+rVV10 potentials and edges of a bulk crystal in our DFT code, 2 runs (2 to 20 atoms): 4 to 6 s each on 16 vCPUs (AMD EPYC).", "HSE06 band edges of a bulk crystal in our DFT code (2 atoms): 6 s on 16 vCPUs (AMD EPYC).", "HSE06 band edges of a bulk crystal in our DFT code (20 atoms): 12 s on 60 vCPUs (AMD EPYC).", "r²SCAN+rVV10 relaxation of a slab in our DFT code, 5 runs (36 to 106 atoms): 28 to 196 s each on 16 vCPUs (AMD EPYC).", "r²SCAN+rVV10 single point of a slab in our DFT code, 5 runs (36 to 106 atoms): 20 to 110 s each on 16 vCPUs (AMD EPYC)."]}